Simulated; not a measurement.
{"material": "P-4m2 AlInP₂(100) [zincblende (110)] on P-3m1 Mg₃Sb₂(0001)", "family": "junctions of semiconductors and insulators", "design": {"substrate": "Mg3Sb2", "film": "AlInP2", "fit": 1}, "method": "One abrupt interface between two stoichiometric slabs in vacuum, at 0 K, with the film strained to the substrate. Indices are on the axes of each space group's standard setting. Each crystal was relaxed beforehand in r²SCAN+rVV10 in VASP. The learned potential PET-MAD ranked its faces and endings, and with D3 chose the arrangement, and but for magnetic metals and some other magnets set the film's thinning and inner displacements and each slab's far face, which DFT holds as they are. r²SCAN+rVV10 in our DFT code (PAW, 480 eV, dipole correction) relaxed up to 6 Å on each side of the interface, and the same atoms of each slab alone, for up to three pairs of endings. The values are those of the pair with the highest work of separation less the cost of its two cuts, which is the potential's less what the bare slabs gain in DFT. Band edges are those of the unstrained bulk crystals in HSE06, plus any spin–orbit shift from r²SCAN in VASP, lined up by the atoms' potentials in each slab's middle, and followed to the interface along any field there.", "check_against_measurements": {"summary": "The valence offsets were compared with published measurements on 103 pairs, whatever face was measured, and the conduction offsets on 40, many of them derived from measured gaps. They were 0.91 and 0.93 eV off (root mean square). Half of the valence offsets were within 0.38 eV, but 19 missed by over 1 eV, and the worst by 3.9 eV. Sorted afterwards, those with a face that is said to be made neutral by a partly filled plane, or with a warning of a field, did no better than predicting no change, and those with a gap of over 6 eV were about 1.2 eV off. The work and the dipole are unchecked. About a fifth of the library was added after this comparison: most of its magnets, ordered alloys and semimetals, every crystal of over 24 atoms, and those with Pr, Nd or a noble gas.", "properties": {"valence offset": {"bar": "missed, with a mean error in a change of 0.92 eV, against a bar of 0.35 and 1.76 for predicting no change", "least_change_taken_as_resolved": "0.95 eV"}, "conduction offset": {"bar": "missed, with a mean error in a change of 0.70 eV, against a bar of 0.35 and 1.42 for predicting no change", "least_change_taken_as_resolved": "0.95 eV"}}}, "warnings": ["Under this face, AlInP₂'s ordered cell has planes with unlike shares of In and Al, where a random alloy's are alike. So its bare levels and the values belong to this ordering and ending, and needn't be the alloy's.", "AlInP₂ is a small ordered cell, which stands for a crystal whose mixed atoms are usually disordered. Its gap and band edges may differ from a random one's by a few tenths of an eV.", "Nothing tests how far the two crystals would react in time, or whether this interface could be grown. Other faces, endings or oxygen contents can give very different values."], "caution": "Some of these results are doubtful; see the notes after them.", "substrate": {"formula": "Mg3Sb2", "space_group": "P-3m1", "lattice_lengths_A": [4.559, 4.559, 7.203], "face": "(0001)", "cells_in_the_ending": 1, "outer_planes_before_relaxing": "Mg, Sb at 1.0 Å, Mg at 2.6 Å", "on_the_relaxed_bare_face": "each element's outermost atom lies at a depth of 0.0 Å for Mg and 0.7 Å for Sb", "hse06_gap_eV": 0.52, "r2scan_rvv10_gap_without_spin_orbit_coupling_eV": 0.54, "spin_orbit_coupling_included": true, "bare_ionisation_energy_eV": 3.57, "bare_electron_affinity_eV": 3.05}, "film": {"formula": "AlInP2", "space_group": "P-4m2", "lattice_lengths_A": [4.0, 4.0, 5.688], "face": "(100)", "cells_in_the_ending": 1, "outer_planes_before_relaxing": "InP, AlP at 2.0 Å", "on_the_relaxed_bare_face": "each element's outermost atom lies at a depth of 0.0 Å for P, 0.6 Å for In and 2.1 Å for Al", "note": "The lattice lengths are the unstrained crystal's, and the bare levels the strained film's.", "hse06_gap_eV": 2.19, "r2scan_rvv10_gap_without_spin_orbit_coupling_eV": 1.84, "spin_orbit_coupling_included": true, "bare_ionisation_energy_eV": 5.76, "bare_electron_affinity_eV": 3.57}, "fit": "4 cells of AlInP₂(100) on 5 of Mg₃Sb₂(0001), with [010] along [1-100], in 90.0 Å² and 180 atoms; the film is strained by +0.2% and −1.3% in the plane and +0.3% along its normal", "values": {"valence_offset_eV": -0.76, "conduction_offset_eV": 0.91, "work_of_separation_J_per_m2": 1.04, "shortest_distance_across_A": 2.48, "interface_dipole_eV": 1.43, "alignment": "straddling (type I), with the lower conduction edge in Mg₃Sb₂ and the higher valence edge in Mg₃Sb₂"}, "standard_errors": {}, "definitions": {"valence_offset_eV": "The film's valence edge less the substrate's.", "conduction_offset_eV": "The film's conduction edge less the substrate's.", "work_of_separation_J_per_m2": "The energy to part the interface into two relaxed slabs, with the film still strained.", "shortest_distance_across_A": "The shortest distance between an atom of the substrate and one of the film.", "interface_dipole_eV": "How far joining raises the film's levels against the substrate's, from where a common vacuum level puts them."}, "search": ["the learned potential PET-MAD, with D3's dispersion, relaxed 32 placings of 2 pairs of endings, and has a work of separation of 1.09 J/m² for this one", "Mg₃Sb₂ ends, before relaxing and in one cell of its face, in Mg, Sb at 1.0 Å, Mg at 2.6 Å", "AlInP₂ ends, before relaxing and in one cell of its face, in InP, AlP at 2.0 Å", "AlInP₂'s indices are on its ordered cell's axes, and its (100) is the (110) face of its parent zincblende"], "other_endings": ["in the same DFT with AlInP₂ ending in AlP, InP at 2.0 Å, which ranks 0.08 J/m² behind: valence offset −1.00 eV, conduction offset +0.67 eV, dipole +1.36 eV and work of separation 0.96 J/m², with a bare ionisation energy of 5.93 eV for AlInP₂ and P–Mg nearest across (its joined cell's furthest atom, of Mg, moved 1.06 Å)"], "bonding": "shortest distance across 2.48 Å (P–Mg, the film's atom first); contacts within 1.17 times their covalent radii and 0.7 Å of both atoms' shortest: P–Mg 5.6 per nm² at 2.48–2.68 Å, In–Sb 4.4 per nm² at 2.97–3.14 Å, In–Mg 2.2 per nm² at 3.01–3.24 Å", "structure": {"cell_A": [[0.0, 7.897, 0.0], [-11.398, -3.948, 0.0], [0.0, 0.0, 60.48]], "symbols": "Mg Sb Mg Sb Mg Mg Sb Mg Sb Mg Mg Sb Mg Sb Mg Mg Sb Mg Sb Mg Mg Sb Mg Sb Mg Mg Sb Mg Sb Mg Mg Sb Mg Sb Mg Mg Sb Mg Sb Mg Mg Sb Mg Sb Mg Mg Sb Mg Sb Mg Mg Sb Mg Sb Mg Mg Sb Mg Sb Mg Mg Sb Mg Sb Mg Mg Sb Mg Sb Mg Mg Sb Mg Sb Mg Mg Sb Mg Sb Mg Mg Sb Mg Sb Mg Mg Sb Mg Sb Mg Mg Sb Mg Sb Mg Mg Sb Mg Sb Mg Al P In P Al P In P Al P In P Al P In P Al P In P Al P In P Al P In P Al P In P Al P In P Al P In P Al P In P Al P In P Al P In P Al P In P Al P In P Al P In P Al P In P Al P In P Al P In P Al P In P", "substrate_atoms": 100, "positions_from_the_learned_potential_A": [[-6.84, 1.32, 6.72], [-9.12, 2.64, 7.43], [-9.11, 0.0, 9.16], [-6.84, 1.32, 10.75], [-9.12, 2.63, 11.76], [-6.84, 1.32, 13.68], [-9.12, 2.63, 14.68], [-9.12, 0.0, 16.32], [-6.84, 1.32, 17.96], [-9.12, 2.63, 18.96], [-6.84, 1.32, 20.88], [-9.12, 2.63, 21.88], [-9.12, 0.0, 23.52], [-6.84, 1.32, 25.16], [-9.12, 2.63, 26.17], [-6.84, 1.32, 28.08], [-9.16, 2.62, 29.26], [-8.64, 0.06, 30.88], [-6.68, 1.39, 32.69], [-9.26, 2.99, 33.12], [-2.28, 1.32, 6.72], [-4.56, 2.64, 7.43], [-4.55, 0.0, 9.16], [-2.28, 1.32, 10.75], [-4.56, 2.63, 11.76], [-2.28, 1.32, 13.68], [-4.56, 2.63, 14.68], [-4.56, 0.0, 16.32], [-2.28, 1.32, 17.96], [-4.56, 2.63, 18.96], [-2.28, 1.32, 20.88], [-4.56, 2.63, 21.88], [-4.56, 0.0, 23.52], [-2.28, 1.32, 25.16], [-4.56, 2.63, 26.17], [-2.28, 1.32, 28.08], [-4.57, 2.58, 29.11], [-4.69, -0.06, 30.45], [-1.71, 1.59, 32.54], [-4.33, 2.89, 33.21], [-4.56, 5.27, 6.72], [-6.84, -1.31, 7.43], [-6.83, 3.95, 9.16], [-4.56, 5.26, 10.75], [-6.84, -1.32, 11.76], [-4.56, 5.26, 13.68], [-6.84, -1.32, 14.68], [-6.84, 3.95, 16.32], [-4.56, 5.26, 17.96], [-6.84, -1.32, 18.96], [-4.56, 5.26, 20.88], [-6.84, -1.32, 21.88], [-6.84, 3.95, 23.52], [-4.56, 5.26, 25.16], [-6.84, -1.32, 26.17], [-4.56, 5.26, 28.08], [-6.87, -1.31, 28.99], [-6.74, 3.93, 30.71], [-4.41, 5.29, 31.8], [-5.64, -1.08, 33.75], [-9.12, -2.63, 6.72], [-0.0, 2.64, 7.43], [-11.39, -3.94, 9.16], [-9.12, -2.63, 10.75], [0.0, 2.63, 11.76], [-9.12, -2.63, 13.68], [0.0, 2.63, 14.68], [0.0, 0.0, 16.32], [-9.12, -2.63, 17.96], [0.0, 2.63, 18.96], [-9.12, -2.63, 20.88], [0.0, 2.63, 21.88], [0.0, 0.0, 23.52], [-9.12, -2.63, 25.16], [0.0, 2.63, 26.17], [-9.12, -2.63, 28.08], [-11.37, -1.31, 29.15], [-0.17, -0.02, 30.64], [-8.24, -2.36, 32.52], [-10.66, -1.17, 33.47], [-0.0, 5.27, 6.72], [-2.28, 6.59, 7.43], [-2.27, 3.95, 9.16], [-11.4, 1.32, 10.75], [-2.28, 6.58, 11.76], [0.0, 5.26, 13.68], [-2.28, 6.58, 14.68], [-2.28, 3.95, 16.32], [0.0, 5.26, 17.96], [-2.28, 6.58, 18.96], [0.0, 5.26, 20.88], [-2.28, 6.58, 21.88], [-2.28, 3.95, 23.52], [0.0, 5.26, 25.16], [-2.28, 6.58, 26.17], [0.0, 5.26, 28.08], [-2.27, 6.6, 29.02], [-1.95, 4.1, 30.87], [-0.16, 5.38, 32.73], [-2.53, 6.91, 33.0], [-5.26, -0.69, 53.08], [-6.3, 1.28, 53.76], [-7.72, 1.28, 51.63], [-3.58, -0.69, 51.46], [-4.9, -0.69, 49.48], [-6.22, 1.28, 49.53], [-7.73, 1.28, 47.5], [-3.6, -0.69, 47.5], [-4.89, -0.7, 45.49], [-6.19, 1.27, 45.49], [-7.73, 1.28, 43.49], [-3.6, -0.69, 43.49], [-4.89, -0.7, 41.48], [-6.19, 1.27, 41.48], [-7.69, 1.27, 39.43], [-3.6, -0.7, 39.49], [-4.82, -0.73, 37.47], [-6.12, 1.26, 37.4], [-7.75, 1.24, 35.47], [-3.61, -0.77, 35.43], [-10.96, 3.26, 53.08], [-0.6, 1.28, 53.76], [-2.02, 1.28, 51.63], [-9.28, 3.26, 51.46], [-10.6, 3.26, 49.48], [-0.52, 1.28, 49.53], [-2.04, 1.28, 47.5], [-9.3, 3.26, 47.5], [-10.59, 3.24, 45.49], [-0.5, 1.27, 45.49], [-2.04, 1.28, 43.49], [-9.3, 3.26, 43.49], [-10.59, 3.24, 41.48], [-0.5, 1.27, 41.48], [-2.02, 1.27, 39.45], [-9.26, 3.24, 39.51], [-10.57, 3.23, 37.55], [-0.49, 1.25, 37.43], [-2.1, 1.29, 35.46], [-9.31, 3.2, 35.61], [-5.26, 3.26, 53.08], [-6.3, 5.23, 53.76], [-7.72, -2.67, 51.63], [-3.58, 3.26, 51.46], [-4.9, 3.26, 49.48], [-6.22, 5.23, 49.53], [-7.73, -2.67, 47.5], [-3.6, 3.26, 47.5], [-4.89, 3.24, 45.49], [-6.19, 5.22, 45.49], [-7.73, -2.67, 43.49], [-3.6, 3.26, 43.49], [-4.89, 3.24, 41.48], [-6.19, 5.22, 41.48], [-7.7, 5.22, 39.44], [-3.61, 3.24, 39.49], [-4.85, 3.27, 37.47], [-6.18, 5.24, 37.38], [-7.95, -2.64, 35.52], [-3.55, 3.31, 35.54], [-10.96, -0.69, 53.08], [-0.6, 5.23, 53.76], [-2.02, 5.23, 51.63], [-9.28, -0.69, 51.46], [-10.6, -0.69, 49.48], [-0.52, 5.23, 49.53], [-2.04, 5.23, 47.5], [-9.3, -0.69, 47.5], [-10.59, -0.7, 45.49], [-0.5, 5.22, 45.49], [-2.04, 5.23, 43.49], [-9.3, -0.69, 43.49], [-10.59, -0.7, 41.48], [-0.5, 5.22, 41.48], [-2.06, 5.22, 39.49], [-9.27, -0.7, 39.53], [-10.6, -0.69, 37.59], [-0.5, 5.23, 37.51], [-1.84, 5.18, 35.39], [-9.43, -0.64, 35.62]], "relaxed_positions_A": [[-6.84, 1.32, 6.72], [-9.12, 2.64, 7.43], [-9.11, 0.0, 9.16], [-6.84, 1.32, 10.75], [-9.12, 2.63, 11.76], [-6.84, 1.32, 13.68], [-9.12, 2.63, 14.68], [-9.12, 0.0, 16.32], [-6.84, 1.32, 17.96], [-9.12, 2.63, 18.96], [-6.84, 1.32, 20.88], [-9.12, 2.63, 21.88], [-9.12, 0.0, 23.52], [-6.84, 1.32, 25.16], [-9.12, 2.63, 26.17], [-6.84, 1.32, 28.08], [-9.15, 2.63, 29.24], [-8.6, 0.06, 30.9], [-6.68, 1.4, 32.71], [-9.28, 2.98, 33.15], [-2.28, 1.32, 6.72], [-4.56, 2.64, 7.43], [-4.55, 0.0, 9.16], [-2.28, 1.32, 10.75], [-4.56, 2.63, 11.76], [-2.28, 1.32, 13.68], [-4.56, 2.63, 14.68], [-4.56, 0.0, 16.32], [-2.28, 1.32, 17.96], [-4.56, 2.63, 18.96], [-2.28, 1.32, 20.88], [-4.56, 2.63, 21.88], [-4.56, 0.0, 23.52], [-2.28, 1.32, 25.16], [-4.56, 2.63, 26.17], [-2.28, 1.32, 28.08], [-4.57, 2.57, 29.09], [-4.71, -0.06, 30.48], [-1.73, 1.58, 32.54], [-4.32, 2.9, 33.25], [-4.56, 5.27, 6.72], [-6.84, -1.31, 7.43], [-6.83, 3.95, 9.16], [-4.56, 5.26, 10.75], [-6.84, -1.32, 11.76], [-4.56, 5.26, 13.68], [-6.84, -1.32, 14.68], [-6.84, 3.95, 16.32], [-4.56, 5.26, 17.96], [-6.84, -1.32, 18.96], [-4.56, 5.26, 20.88], [-6.84, -1.32, 21.88], [-6.84, 3.95, 23.52], [-4.56, 5.26, 25.16], [-6.84, -1.32, 26.17], [-4.56, 5.26, 28.08], [-6.86, -1.31, 28.97], [-6.71, 3.95, 30.71], [-4.4, 5.29, 31.83], [-5.67, -1.11, 33.77], [-9.12, -2.63, 6.72], [-0.0, 2.64, 7.43], [-11.39, -3.94, 9.16], [-9.12, -2.63, 10.75], [0.0, 2.63, 11.76], [-9.12, -2.63, 13.68], [0.0, 2.63, 14.68], [0.0, 0.0, 16.32], [-9.12, -2.63, 17.96], [0.0, 2.63, 18.96], [-9.12, -2.63, 20.88], [0.0, 2.63, 21.88], [0.0, 0.0, 23.52], [-9.12, -2.63, 25.16], [0.0, 2.63, 26.17], [-9.12, -2.63, 28.08], [-11.37, -1.31, 29.12], [-0.17, -0.04, 30.66], [-8.28, -2.38, 32.51], [-10.68, -1.18, 33.49], [-0.0, 5.27, 6.72], [-2.28, 6.59, 7.43], [-2.27, 3.95, 9.16], [-11.4, 1.32, 10.75], [-2.28, 6.58, 11.76], [0.0, 5.26, 13.68], [-2.28, 6.58, 14.68], [-2.28, 3.95, 16.32], [0.0, 5.26, 17.96], [-2.28, 6.58, 18.96], [0.0, 5.26, 20.88], [-2.28, 6.58, 21.88], [-2.28, 3.95, 23.52], [0.0, 5.26, 25.16], [-2.28, 6.58, 26.17], [0.0, 5.26, 28.08], [-2.27, 6.6, 29.0], [-1.95, 4.1, 30.88], [-0.17, 5.38, 32.75], [-2.54, 6.9, 33.03], [-5.27, -0.69, 53.11], [-6.31, 1.29, 53.79], [-7.73, 1.28, 51.66], [-3.59, -0.69, 51.48], [-4.91, -0.69, 49.5], [-6.23, 1.29, 49.56], [-7.74, 1.28, 47.53], [-3.61, -0.69, 47.53], [-4.89, -0.7, 45.52], [-6.2, 1.27, 45.52], [-7.74, 1.28, 43.52], [-3.61, -0.69, 43.51], [-4.89, -0.7, 41.51], [-6.2, 1.27, 41.51], [-7.69, 1.27, 39.45], [-3.6, -0.69, 39.52], [-4.81, -0.73, 37.49], [-6.12, 1.25, 37.41], [-7.75, 1.24, 35.48], [-3.6, -0.77, 35.44], [-10.97, 3.26, 53.11], [-0.61, 1.29, 53.79], [-2.03, 1.28, 51.66], [-9.29, 3.26, 51.48], [-10.61, 3.26, 49.5], [-0.53, 1.29, 49.56], [-2.04, 1.28, 47.53], [-9.31, 3.26, 47.53], [-10.59, 3.25, 45.52], [-0.5, 1.27, 45.52], [-2.04, 1.28, 43.52], [-9.31, 3.26, 43.51], [-10.59, 3.25, 41.51], [-0.5, 1.27, 41.51], [-2.03, 1.28, 39.47], [-9.26, 3.25, 39.54], [-10.57, 3.23, 37.58], [-0.49, 1.26, 37.45], [-2.1, 1.29, 35.47], [-9.31, 3.2, 35.63], [-5.27, 3.26, 53.11], [-6.31, 5.23, 53.79], [-7.73, -2.66, 51.66], [-3.59, 3.26, 51.48], [-4.91, 3.26, 49.5], [-6.23, 5.23, 49.56], [-7.74, -2.67, 47.53], [-3.61, 3.26, 47.53], [-4.89, 3.25, 45.52], [-6.2, 5.22, 45.52], [-7.74, -2.67, 43.52], [-3.61, 3.26, 43.51], [-4.89, 3.25, 41.51], [-6.2, 5.22, 41.51], [-7.7, 5.23, 39.46], [-3.61, 3.24, 39.52], [-4.86, 3.28, 37.5], [-6.19, 5.24, 37.39], [-7.94, -2.64, 35.51], [-3.55, 3.32, 35.56], [-10.97, -0.69, 53.11], [-0.61, 5.23, 53.79], [-2.03, 5.23, 51.66], [-9.29, -0.69, 51.48], [-10.61, -0.69, 49.5], [-0.53, 5.23, 49.56], [-2.04, 5.23, 47.53], [-9.31, -0.69, 47.53], [-10.59, -0.7, 45.52], [-0.5, 5.22, 45.52], [-2.04, 5.23, 43.52], [-9.31, -0.69, 43.51], [-10.59, -0.7, 41.51], [-0.5, 5.22, 41.51], [-2.06, 5.22, 39.51], [-9.27, -0.7, 39.55], [-10.6, -0.69, 37.6], [-0.5, 5.24, 37.53], [-1.84, 5.18, 35.4], [-9.42, -0.64, 35.62]], "largest_force_eV_per_A": 0.032}, "notes_on_the_results": {"warnings": ["The joined cell has rearranged, moving an atom of Mg in Mg₃Sb₂ by 1.3 Å, and another search could end elsewhere."]}, "run_times": ["structure search with the learned potential PET-MAD and D3 (180 atoms): 252 s on 16 vCPUs (AMD EPYC).", "r²SCAN+rVV10 potentials and edges of a bulk crystal in our DFT code, 2 runs (4 to 5 atoms): 5 to 9 s each on 16 vCPUs (AMD EPYC).", "HSE06 band edges of a bulk crystal in our DFT code, 2 runs (4 to 5 atoms): 7 to 8 s each on 16 vCPUs (AMD EPYC).", "r²SCAN+rVV10 relaxation of a slab in our DFT code, 5 runs (80 to 180 atoms): 46 to 525 s each on 16 vCPUs (Intel Xeon).", "r²SCAN+rVV10 single point of a slab in our DFT code, 5 runs (80 to 180 atoms): 55 to 673 s each on 16 vCPUs (Intel Xeon)."]}